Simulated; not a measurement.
{"formula": "In2Te3", "space_group": "P2_1/c", "property": "Bader charges", "method": {"name": "r²SCAN+rVV10, with Bader's analysis of the density", "program": "our DFT code", "known_error": "In our tests on over 100 crystals, our DFT code's and VASP's mean charges of an element differed by 0.01 e in the median, and by about 0.3 e at most, in perchlorates, where our DFT code's match a calculation with all the electrons."}, "notes": ["A Bader charge is not an oxidation state: in a salt it's usually smaller, and in an alloy it also counts how the atoms share the space.", "Our own script averages the atoms' charges, and gives any maximum of the density on a bond between two like atoms of a non-metal or metalloid to those atoms.", "The values leave out spin–orbit coupling.", "The remaining notes are on the crystal's structure and ground state.", "Without spin–orbit coupling, a narrow gap in r²SCAN+rVV10 of a compound of Sb, Te, Hg or Tl can be too wide as well as too narrow.", "With spin–orbit coupling a gap in r²SCAN+rVV10 is usually too narrow, so it needn't be nearer the real one than the gap without."], "caution": "The crystal's structure or ground state is in some doubt; see the notes after the results.", "structure": {"cell": {"a": 7.915, "b": 13.075, "c": 7.617, "beta": 111.96}, "sites": [["In", "4e", 0.3362, 0.6689, 0.5955], ["In", "4e", 0.3405, 0.5113, 0.1205], ["Te", "4e", 0.1431, 0.6735, 0.1952], ["Te", "4e", 0.2659, 0.0235, 0.2298], ["Te", "4e", 0.2907, 0.1692, 0.7847]], "relaxed_in": "r²SCAN+rVV10", "starting_structure": "a guess, made by putting other elements into another crystal's structure, and relaxing or resizing it with learned potentials"}, "values": {"mean_charges_e": {"In": 0.79, "Te": -0.53}, "mean_basin_volumes_Å3": {"In": 24.2, "Te": 44.8}}, "ground_state": {"method": "r²SCAN+rVV10", "program": "our DFT code", "energy_above_hull_meV_per_atom": 24, "magnetic_order": "none"}, "notes_on_the_results": {"notes": ["The remaining notes are on the crystal's structure and ground state.", "The crystal's relaxation moved far from the starting structure.", "The crystal's relaxation began in space group P2_1/c with 40 atoms in the primitive cell, and ended within 0.03 Å of a smaller cell in that group.", "The crystal lies 24 meV per atom above another structure of this formula, one from our own calculations in space group Cc.", "The ground state's band edges weren't searched for again with spin–orbit coupling, so its gap with that may be too wide."]}, "run_times": {"this_property": ["Our DFT code, r²SCAN+rVV10 single point with Bader charges (20 atoms, 60 k-points): 32 s on 16 vCPUs (Intel Xeon)."]}}